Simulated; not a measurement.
{"subject": "Segregation of F to the Σ11 (113)[1-10] symmetric tilt boundary of Mo (bcc)", "series": ["Guests at the Σ11 (113)[1-10] symmetric tilt boundary of Mo (bcc), in which the guest changes", "F at the grain boundaries of Mo (bcc), in which the boundary changes", "F at the Σ11 (113)[1-10] symmetric tilt boundary of bcc metals, in which the host changes"], "method": "Plane-wave PAW r²SCAN, at a cutoff of 570 eV, with no spin–orbit coupling, zero-point energy or entropy. The periodic cell has 168 sites and one guest for every 0.99 nm² of the boundary, 10.0 Å from its images. Its size is fixed, and its second boundary, whose atoms are held, is 13.6 Å away. The learned potential PET-MAD proposed forms at the boundary from 80 starts. r²SCAN relaxed 11 of those forms, mostly the likeliest to be lowest. The perfect crystal, in a cell of 128 sites, was searched likewise. The starts had the guest both on sites and in holes, and an atom that it replaces goes to the perfect crystal. A guest beside a vacancy wasn't tried, and a large one may lie lower there. Relaxations ran to 0.015 eV/Å, looser than the program's default, on 4 k-points with a Gaussian smearing of 0.25 eV. Each energy is a single point on 22 k-points, at a smearing of 0.15 eV, with a search for lower electronic states, extrapolated to no smearing. In those the program solves a few k-points and interpolates to the rest, which isn't its default, and the search's trials take a coarser mesh. The other cells' meshes are about as dense. The other methods are such single points on r²SCAN's lowest structures, scaled to their own volume of Mo: PBEsol (510 eV, lengths × 0.9932) and RPBE (510 eV, lengths × 1.008). Neighbours are an element's atoms up to 1.25 times as far as its nearest. A segregation energy is a form's energy less that of the guest's lowest form in the perfect crystal, so a negative one means that the boundary binds it. Whether the guest would dissolve or precipitate isn't tested.", "known_errors": "In our tests on 14 cases in metals, twice the area moved the lowest segregation energy by 0.04 eV on average (6% of the mean size, and at most 0.20 eV), and the change in the work of separation by 0.05 eV on average (5% of the mean size, and at most 0.39 eV). Harder searches on other potentials found a form over 0.05 eV lower, in the bulk or at the boundary, in none of 40 random cases, and on the faces in 1 of 40.", "lab_check": "This sort missed its lab check, of segregation energies in metals. Differences between guests' enthalpies in one metal were off by 0.43 eV, or 139% of their measured size. The median of three of our higher-energy boundaries stood for a polycrystal. Ours is the lowest site's energy at 0 K, while a measurement is made hot, and averages over many sites.", "clean_boundary": {"method": "r²SCAN", "crystal": "bcc", "sigma": 11, "disorientation_deg": 50.48, "energy_J_m2": 2.032, "excess_volume_A": 0.28, "work_of_separation_J_m2": 4.6, "roomiest_hole_radius_A": 2.22, "roomiest_hole_radius_in_the_bulk_A": 1.76, "repeat_in_coincidence_cells": 1, "found_by": "A search of 5,109 trials on interatomic potentials, ranked by the learned PET-MAD, varied the grains' slide, the boundary's number of atoms and its repeat, at the crystal's composition. r²SCAN relaxed the lowest candidates, and this is the lowest of those that ended soundly, or the simplest that ties with it."}, "in_the_perfect_crystal": [{"form": "in place of Mo", "r²SCAN": {"site_without_the_guest": {"neighbours": "14 Mo at a mean 2.91 Å", "Voronoi_volume_A3": 15.6}, "guest_off_that_site_A": 1.08, "guest_to_neighbours_A": {"Mo": [2.16, 2.32, 2.32, 2.33, 2.33]}, "guest_Voronoi_volume_A3": 14.8, "largest_move_of_the_host_A": 0.09, "guest_Bader_charge_e": -0.79}}, {"form": "interstitial", "r²SCAN": {"nearest_site_of_the_clean_cell_A": 1.76, "guest_to_neighbours_A": {"Mo": [2.03, 2.03, 2.03, 2.03]}, "guest_Voronoi_volume_A3": 11.0, "largest_move_of_the_host_A": 0.28, "guest_Bader_charge_e": -0.82, "above_the_lowest_eV": 0.34}}], "at_the_boundary": [{"form": "interstitial, on the plane", "such_places_per_nm2": 6.07, "r²SCAN": {"nearest_site_of_the_clean_cell_A": 1.52, "guest_to_neighbours_A": {"Mo": [2.15, 2.21, 2.29, 2.43, 2.63]}, "guest_Voronoi_volume_A3": 13.9, "largest_move_of_the_host_A": 0.74, "guest_Bader_charge_e": -0.82, "segregation_energy_eV": -2.75}}, {"form": "interstitial, 1.0 Å from the plane", "such_places_per_nm2": 6.07, "r²SCAN": {"nearest_site_of_the_clean_cell_A": 1.7, "guest_to_neighbours_A": {"Mo": [2.13, 2.16, 2.17, 2.22]}, "guest_Voronoi_volume_A3": 13.8, "largest_move_of_the_host_A": 0.49, "guest_Bader_charge_e": -0.81, "segregation_energy_eV": -2.73}}, {"form": "interstitial, 1.3 Å from the plane", "such_places_per_nm2": 6.07, "r²SCAN": {"nearest_site_of_the_clean_cell_A": 1.34, "guest_to_neighbours_A": {"Mo": [2.13, 2.16, 2.19, 2.22]}, "guest_Voronoi_volume_A3": 13.8, "largest_move_of_the_host_A": 0.95, "guest_Bader_charge_e": -0.81, "segregation_energy_eV": -2.69}}, {"form": "interstitial, on the plane", "such_places_per_nm2": 6.07, "r²SCAN": {"nearest_site_of_the_clean_cell_A": 1.66, "guest_to_neighbours_A": {"Mo": [2.09, 2.11, 2.15, 2.2]}, "guest_Voronoi_volume_A3": 13.3, "largest_move_of_the_host_A": 0.51, "guest_Bader_charge_e": -0.82, "segregation_energy_eV": -2.49}}, {"form": "interstitial, 1.4 Å from the plane", "such_places_per_nm2": 3.04, "r²SCAN": {"nearest_site_of_the_clean_cell_A": 1.87, "guest_to_neighbours_A": {"Mo": [2.17, 2.25, 2.25, 2.26, 2.58, 2.66]}, "guest_Voronoi_volume_A3": 13.0, "largest_move_of_the_host_A": 0.41, "guest_Bader_charge_e": -0.83, "segregation_energy_eV": -2.12}}, {"form": "in place of Mo, on the plane (the tightest site)", "such_places_per_nm2": 3.04, "r²SCAN": {"site_without_the_guest": {"neighbours": "11 Mo at a mean 2.77 Å", "Voronoi_volume_A3": 15.1}, "guest_off_that_site_A": 1.12, "guest_to_neighbours_A": {"Mo": [2.16, 2.22, 2.33, 2.39, 2.4]}, "guest_Voronoi_volume_A3": 15.1, "largest_move_of_the_host_A": 0.33, "guest_Bader_charge_e": -0.81, "segregation_energy_eV": -2.11}}], "lowest_form": {"segregation_energy_eV": {"r²SCAN": -2.75, "PBEsol": -2.6, "RPBE": -2.47}, "agreement": "The methods agree on the sign. In r²SCAN, PBEsol and RPBE the boundary binds the guest. They span 0.28 eV, or 10% of the largest."}, "cohesion": {"method": "The cell is parted at the weakest cut that was found for the clean boundary (others may be as weak) by 13 Å of vacuum, with a dipole correction, and relaxed. The change in the work of separation is the guest's energy on the faces less that in its lowest form at the boundary (Rice and Wang's measure), so a positive one strengthens it and a negative one embrittles it. This is ideal brittle parting, with no plasticity, and it matters only as far as the guest gathers there. r²SCAN relaxed 3 of the potential's forms on the faces.", "lab_check": "This sort passed its lab check, of the sign of a guest's effect on cohesion in metals. Most of those measurements are loose, and the size of the change is unchecked.", "with_the_guest_in_its_lowest_form_on_or_just_under_either_face": {"form": "added, 1.0 Å beyond the outermost plane of a face", "r²SCAN": {"guest_to_neighbours_A": {"Mo": [2.08, 2.12]}, "largest_move_of_the_host_A": 0.09, "guest_Bader_charge_e": -0.74, "change_in_work_function_eV": 0.07, "segregation_energy_eV": -5.99}, "change_in_work_of_separation_eV_per_guest": {"r²SCAN": -3.24, "PBEsol": -3.31, "RPBE": -3.37}, "at_this_coverage": {"r²SCAN": {"J_m2": -0.53, "percent_of_the_clean_work": -11.4}}, "agreement": "The methods agree on the sign. In r²SCAN, PBEsol and RPBE it lowers the work of separation of the boundary. They span 0.13 eV, or 4% of the largest."}, "with_the_guest_left_where_that_cut_finds_it": "the same form"}, "structure": {"about": "The lowest form at the boundary, relaxed in r²SCAN, in Å, from the guest outwards. The boundary is normal to z.", "cell": [[6.684, 7.389, 0.0], [-6.684, 7.389, 0.0], [0.0, 0.0, 27.151]], "atoms": "F 0.00 0.00 0.00; Mo 2.14 -0.07 0.20; Mo -0.82 2.05 0.22; Mo -0.78 0.77 -2.01; Mo -0.79 -1.91 -1.28; Mo -0.82 0.68 2.40; Mo -0.80 -1.97 1.73; Mo 1.46 -2.75 0.23; Mo -3.13 0.03 0.51; Mo 1.48 -1.24 -2.71; Mo 1.46 2.86 -1.08; Mo 1.43 2.76 1.52; Mo 1.44 -1.29 3.12; Mo 1.47 1.45 -3.28; Mo -3.02 -2.57 0.24; Mo -3.00 -1.21 -2.67; Mo 1.45 1.37 3.71; Mo -2.99 2.76 -1.08; Mo 3.67 2.09 0.20; Mo 3.72 0.75 -1.94; Mo -0.76 -0.55 -4.20; Mo -0.76 3.53 -2.37; Mo -3.01 2.75 1.50; Mo 3.71 -1.89 -1.28; Mo 3.68 0.68 2.36; Mo 3.67 -1.95 1.73; Mo -0.79 3.46 2.81; Mo -3.03 -1.30 3.14; Mo -2.98 1.45 -3.31; Mo -0.78 -0.64 4.63; Mo 1.47 -3.88 -2.36; Mo -0.77 -4.58 -1.10; Mo -0.79 4.75 0.23; Mo -0.78 -4.64 1.51; Mo -3.00 1.37 3.71; Mo -0.77 -3.18 -3.75; Mo 1.45 -3.95 2.80; Mo -0.76 2.17 -4.72; Mo -0.78 -3.27 4.19; Mo -3.00 -3.85 -2.38; Mo -0.78 2.08 5.14; Mo 1.42 -5.43 0.19; Mo 3.70 -0.55 -4.20; Mo -5.22 0.73 -1.96; Mo -3.02 -3.93 2.81; Mo -5.25 0.66 2.35; Mo 5.80 0.00 0.40; Mo 1.47 0.13 -5.62; Mo 1.46 4.22 -3.76; Mo 1.45 5.56 -1.23; Mo 1.42 5.46 1.71; Mo 1.46 -2.55 -5.16; Mo 3.67 -0.64 4.63; Mo 1.44 4.12 4.20; Mo 3.70 -3.20 -3.76; Mo 1.45 0.04 6.05; Mo 1.44 -2.63 5.59; Mo 3.69 2.17 -4.71; Mo -2.99 0.12 -5.62; Mo 3.67 -3.28 4.20; Mo -2.99 -2.54 -5.17; Mo 3.67 2.08 5.13; Mo -5.22 -0.55 -4.19; Mo -3.01 0.03 6.05; Mo -0.76 6.18 -2.68; Mo -0.78 -5.93 -3.30; Mo 1.46 2.82 -6.10; Mo -3.01 -2.63 5.60; Mo -0.76 -1.88 -6.58; Mo -0.79 6.10 3.13; Mo -5.24 -0.63 4.62; Mo -0.79 -6.01 3.71; Mo -0.76 4.85 -5.17; Mo -0.77 0.81 -7.07; Mo 1.46 -5.22 -4.71; Mo 1.44 2.73 6.53; Mo -0.78 -1.97 7.02; Mo -2.99 2.82 -6.11; Mo -0.78 4.76 5.60; Mo 1.43 -5.31 5.13; Mo -0.78 0.71 7.50; Mo -0.77 -4.57 -6.11; Mo -3.01 2.73 6.53; Mo 3.69 -1.88 -6.58; Mo 3.69 0.81 -7.07; Mo -0.78 -4.66 6.53; Mo 5.92 0.12 -5.62; Mo 3.67 -1.97 7.02; Mo 1.46 -1.22 -8.00; Mo -0.77 3.51 -7.56; Mo 3.67 0.71 7.50; Mo 5.90 0.03 6.05; Mo 1.46 -3.88 -7.55; Mo -3.00 -1.22 -8.00; Mo 1.45 -1.31 8.43; Mo 1.46 5.51 -6.58; Mo -0.78 3.42 7.98; Mo 1.46 1.47 -8.48; Mo -5.22 0.81 -7.07; Mo 1.44 5.42 7.02; Mo -3.00 -3.88 -7.55; Mo 1.45 -3.97 7.98; Mo -3.01 -1.31 8.44; Mo -3.00 1.47 -8.48; Mo 1.45 1.36 8.89; Mo -5.24 0.71 7.49; Mo -3.01 -3.97 7.98; Mo -0.77 -0.58 -9.40; Mo -3.01 1.36 8.89; Mo -0.77 -3.21 -8.97; Mo -0.78 -0.68 9.85; Mo -0.78 -3.31 9.40; Mo 1.46 4.17 -8.97; Mo 3.68 -0.58 -9.40; Mo -0.77 6.17 -8.00; Mo -0.77 2.17 -9.89; Mo 3.69 -3.21 -8.98; Mo 1.45 4.08 9.40; Mo -0.77 -5.92 -8.48; Mo -0.78 6.08 8.44; Mo -0.78 2.08 10.29; Mo 3.68 -0.68 9.85; Mo 3.68 -3.31 9.40; Mo -0.78 -6.02 8.89; Mo -5.23 -0.58 -9.40; Mo 3.68 2.17 -9.89; Mo 1.45 -2.55 -10.46; Mo 1.45 0.09 -10.79; Mo 3.68 2.08 10.29; Mo -5.24 -0.68 9.85; Mo -3.00 -2.55 -10.46; Mo -3.00 0.09 -10.79; Mo 1.46 -5.22 -9.89; Mo 1.45 0.00 11.23; Mo 1.45 -2.65 10.94; Mo -0.77 4.84 -10.46; Mo -3.00 0.00 11.23; Mo -3.01 -2.65 10.94; Mo 1.45 -5.31 10.29; Mo 1.46 2.89 -11.26; Mo -0.78 4.74 10.94; Mo -3.00 2.89 -11.26; Mo -0.78 -1.91 -11.87; Mo 1.45 2.81 11.64; Mo -0.78 0.80 -12.08; Mo -0.77 -4.50 -11.26; Mo 5.91 0.09 -10.79; Mo -3.00 2.81 11.64; Mo -0.78 -4.58 11.64; Mo -0.78 -2.00 12.35; Mo -0.78 0.74 12.49; Mo 3.68 -1.91 -11.87; Mo 3.68 0.80 -12.08; Mo 5.91 0.00 11.23; Mo 3.68 -2.00 12.35; Mo 3.68 0.74 12.49; Mo 1.45 5.48 -11.87; Mo -5.23 0.80 -12.08; Mo 1.45 -1.23 -13.34; Mo 1.45 1.55 -13.38; Mo 1.45 5.39 12.35; Mo -5.23 0.74 12.49; Mo -0.78 3.52 -13.13; Mo -3.00 -1.23 -13.34; Mo 1.45 -3.87 -13.13; Mo -3.00 1.55 -13.38; Mo -3.00 -3.87 -13.13; Mo -0.78 -5.84 -13.38; Mo -0.78 6.16 -13.34"}, "run_times": ["relaxations with the learned potential PET-MAD, which propose the guest's sites, 3 runs (128 to 168 atoms): 80 to 317 s each on 16 vCPUs (AMD EPYC, Intel Xeon).", "r²SCAN relaxation, 3 runs (128 to 129 atoms): 215 to 326 s each on 8 vCPUs (AMD EPYC).", "r²SCAN relaxation, in which at least one calculation stopped for want of memory: 594 s on 8 vCPUs (AMD EPYC).", "r²SCAN relaxation, 23 runs (129 to 169 atoms): 245 to 3,398 s each on 16 vCPUs (AMD EPYC, Intel Xeon, Intel Xeon 6975P-C, Intel Xeon Platinum 8488C).", "r²SCAN single point, with a search for lower electronic states, in the DFT code, 10 runs (128 to 169 atoms): 343 to 6,082 s each on 16 vCPUs (AMD EPYC, Intel Xeon).", "PBEsol stresses of the perfect crystal, for its lattice, in the DFT code (1 atoms): 5 s on 16 vCPUs (AMD EPYC).", "PBEsol single point, with a search for lower electronic states, in the DFT code, 2 runs (128 atoms): 33 to 34 s each on one H200.", "RPBE stresses of the perfect crystal, for its lattice, in the DFT code (1 atoms): 4 s on 16 vCPUs (AMD EPYC).", "RPBE single point, with a search for lower electronic states, in the DFT code, 2 runs (128 atoms): 18 to 21 s each on one H200.", "PBEsol single point, with a search for lower electronic states, in the DFT code, 4 runs (168 to 169 atoms): 33 to 55 s each on one H100.", "RPBE single point, with a search for lower electronic states, in the DFT code, 4 runs (168 to 169 atoms): 35 to 62 s each on one H100.", "r²SCAN relaxation, 5 runs (167 to 169 atoms): 28 to 38 s each on one H100.", "r²SCAN single point, with a search for lower electronic states, in the DFT code, 2 runs (168 to 169 atoms): 146 to 154 s each on one H100."]}